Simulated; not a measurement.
{"material": "amorphous Si₆₃Sc₃₀Ti₇ oxynitride with 38% N", "family": "silicate, aluminate and oxynitride glasses", "design": {"Al": 0, "Mg": 0, "Sr": 0, "La": 0, "Y": 0, "Sc": 30, "Ta": 0, "Ti": 7, "nitrogen": 38}, "nominal_atomic_percent": {"Si": 24.66, "Sc": 11.74, "Ti": 2.74, "O": 37.73, "N": 23.12}, "method": "One small cell of this glass, which a learned potential quenched from the melt. r²SCAN in the DFT code relaxed the atoms without spin, in a cell whose volume the potential had set, and HSE06 was run on the result. A gap lies between a cell's highest filled and lowest empty levels at Γ, so tail and defect states count. The formation energy is from the elements' crystals and O₂ and N₂ molecules, with no correction. The quench is many orders of magnitude faster than any real melt's, and the glass has no hydrogen or pores, so a deposited film may be denser or lighter. This composition may crystallise, unmix or lose nitrogen when it is really melted.", "check_against_measurements": "None of these values has been checked against measurements.", "atoms_in_the_cell": {"N": 18, "O": 30, "Sc": 10, "Si": 19, "Ti": 2}, "shows_crystalline_order": false, "formation_energy_ev_per_atom": -2.42, "r2scan_gap_ev": 2.328, "hse06_gap_ev": 3.349, "relaxation": {"converged": true, "steps": 8, "energy_change_ev": -0.195, "largest_force_left_ev_per_angstrom": 0.049}, "structure_from_the_learned_potential": {"cubic_cell_side_angstrom": 9.946, "positions_angstrom": {"N": [[6.546, 4.304, 3.688], [0.503, 8.029, 4.482], [7.741, 1.732, 9.456], [6.466, 5.997, 9.699], [1.751, 7.193, 1.815], [5.017, 0.904, 0.287], [7.014, 2.155, 1.934], [2.799, 2.446, 9.699], [3.118, 5.202, 8.504], [1.967, 9.942, 0.304], [1.533, 4.598, 0.835], [9.804, 0.238, 7.803], [0.322, 2.139, 1.203], [4.067, 7.537, 9.801], [5.099, 3.121, 8.204], [7.529, 8.655, 3.724], [3.797, 7.68, 7.05], [3.713, 0.641, 7.883]], "O": [[6.387, 7.643, 6.302], [0.072, 9.15, 2.364], [1.593, 7.576, 8.6], [5.242, 9.803, 2.78], [2.756, 9.188, 3.111], [2.081, 9.681, 6.26], [2.414, 4.897, 3.276], [3.159, 3.947, 6.167], [9.221, 0.222, 5.008], [8.623, 5.753, 4.752], [0.72, 5.319, 6.331], [4.649, 9.779, 5.497], [0.904, 2.928, 5.202], [4.696, 2.626, 3.649], [9.178, 7.533, 6.764], [2.47, 1.814, 2.528], [4.558, 6.502, 4.639], [5.731, 7.477, 1.921], [6.965, 1.665, 4.604], [8.211, 5.901, 2.118], [7.257, 9.767, 7.45], [8.208, 2.396, 7.024], [8.461, 4.381, 9.94], [7.213, 9.476, 1.084], [8.096, 5.414, 7.349], [4.159, 5.519, 1.618], [5.294, 5.376, 6.874], [8.826, 7.14, 9.742], [9.06, 3.634, 3.264], [1.262, 3.334, 7.923]], "Sc": [[7.124, 3.848, 8.306], [3.815, 0.782, 3.83], [1.136, 3.38, 2.855], [8.858, 2.258, 5.123], [4.49, 4.802, 3.71], [7.466, 7.435, 8.048], [1.712, 0.988, 8.288], [0.662, 8.23, 0.277], [3.814, 9.198, 1.079], [6.693, 9.584, 5.461]], "Si": [[8.007, 5.899, 0.498], [9.159, 8.943, 3.781], [3.653, 9.388, 6.751], [3.105, 6.993, 8.507], [4.986, 6.834, 6.134], [1.514, 3.898, 6.367], [4.186, 4.334, 7.458], [6.325, 2.638, 3.422], [8.05, 4.971, 3.458], [2.13, 4.015, 9.334], [4.317, 1.776, 8.974], [8.276, 1.001, 7.986], [5.146, 6.562, 0.682], [1.895, 1.523, 1.008], [2.427, 5.656, 1.779], [6.506, 8.82, 2.422], [1.434, 8.267, 3.068], [9.172, 5.962, 6.25], [6.628, 1.036, 0.679]], "Ti": [[8.619, 2.764, 0.994], [0.35, 9.029, 6.275]]}}, "structure_relaxed_by_dft": {"cubic_cell_side_angstrom": 9.946, "positions_angstrom": {"N": [[6.564, 4.33, 3.634], [0.52, 8.042, 4.51], [7.739, 1.697, 9.475], [6.479, 6.031, 9.714], [1.774, 7.25, 1.797], [5.018, 0.867, 0.26], [7.01, 2.117, 1.951], [2.809, 2.451, 9.686], [3.126, 5.193, 8.514], [1.973, 9.939, 0.305], [1.549, 4.628, 0.847], [9.791, 0.179, 7.805], [0.35, 2.156, 1.149], [4.064, 7.545, 9.763], [5.13, 3.121, 8.223], [7.513, 8.656, 3.742], [3.793, 7.676, 7.027], [3.695, 0.677, 7.851]], "O": [[6.37, 7.641, 6.311], [0.044, 9.15, 2.383], [1.586, 7.563, 8.579], [5.255, 9.837, 2.8], [2.726, 9.246, 3.151], [2.072, 9.646, 6.289], [2.419, 4.951, 3.262], [3.132, 3.903, 6.218], [9.188, 0.185, 5.055], [8.67, 5.691, 4.743], [0.737, 5.338, 6.372], [4.636, 9.78, 5.483], [0.845, 2.945, 5.27], [4.717, 2.646, 3.661], [9.14, 7.495, 6.774], [2.489, 1.874, 2.509], [4.579, 6.518, 4.596], [5.654, 7.523, 1.913], [6.988, 1.688, 4.62], [8.239, 5.965, 2.118], [7.234, 9.731, 7.481], [8.226, 2.339, 7.048], [8.448, 4.37, 0.036], [7.196, 9.452, 1.092], [8.081, 5.362, 7.321], [4.16, 5.532, 1.582], [5.261, 5.365, 6.834], [8.838, 7.133, 9.728], [9.067, 3.645, 3.135], [1.225, 3.339, 7.969]], "Sc": [[7.15, 3.794, 8.335], [3.828, 0.816, 3.806], [1.151, 3.45, 2.736], [8.873, 2.198, 5.156], [4.513, 4.826, 3.653], [7.465, 7.423, 8.054], [1.723, 1.017, 8.282], [0.662, 8.242, 0.247], [3.8, 9.173, 1.071], [6.675, 9.59, 5.48]], "Si": [[8.02, 5.909, 0.497], [9.153, 8.923, 3.813], [3.656, 9.39, 6.748], [3.099, 6.983, 8.482], [4.975, 6.826, 6.105], [1.49, 3.901, 6.416], [4.193, 4.321, 7.469], [6.343, 2.648, 3.424], [8.08, 4.975, 3.417], [2.125, 4.018, 9.343], [4.325, 1.776, 8.978], [8.278, 0.948, 8.013], [5.141, 6.584, 0.658], [1.924, 1.526, 1.0], [2.442, 5.706, 1.775], [6.491, 8.821, 2.433], [1.421, 8.309, 3.07], [9.178, 5.935, 6.254], [6.614, 1.017, 0.7]], "Ti": [[8.618, 2.745, 1.028], [0.385, 8.973, 6.34]]}}, "run_times": ["a learned potential's quench at 7 K/ps in LAMMPS, 4 melts to a run, 4 runs (401 atoms): 3,902 to 4,512 s each on 4 vCPUs (AMD EPYC).", "a learned potential's quench of 6 small cells in LAMMPS (79 atoms): 229 s on 4 vCPUs (AMD EPYC).", "r²SCAN relaxation, 6 runs (79 to 82 atoms): 23 to 116 s each on 16 vCPUs (AMD EPYC, Intel Xeon).", "r²SCAN single point, 6 runs (79 to 82 atoms): 5 to 22 s each on 16 vCPUs (AMD EPYC, Intel Xeon).", "HSE06 single point, 6 runs (79 to 82 atoms): 11 to 42 s each on 16 vCPUs (AMD EPYC, Intel Xeon)."]}